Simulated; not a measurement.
{"property": "nucleation of a metal on a surface: a small cluster, flat against heaped", "metal": "Cu", "atoms": 5, "substrate": "bare θ-TaN(0001), ending in Ta", "series": ["Cu clusters on bare θ-TaN(0001), ending in Ta, by the number of atoms", "Clusters of 5 atoms on bare θ-TaN(0001), ending in Ta, by the metal", "Clusters of 5 Cu atoms, by the substrate"], "slab": "The slab was cut from the bulk crystal, with 7 atomic layers, and Ta outermost on both sides. The lowest 3 are held at the bulk's places. Its cell has 84 atoms. θ-TaN has the structure of WC, and isn't the usual hexagonal phase, ε. Barrier films are mostly cubic or amorphous.", "method": "Plane-wave PAW DFT, with a dipole correction, a 3×3 k-mesh and 0.15 eV of Gaussian smearing, from which the energies are extrapolated to none. PBEsol (cutoff 510 eV) chose the structures. r²SCAN+rVV10 (510 eV) and RPBE (510 eV) relaxed those again wherever they give a value, with no wider search. All are on r²SCAN+rVV10's lattice. In the DFT code each final energy had a search for lower electronic states with collinear spins, which doesn't try every magnetic order. There is no spin–orbit, zero-point or thermal term, and no vibrations were calculated. The free atom is in each method's lowest state, which needn't be the real atom's.", "search": "The learned potentials PET-MAD-S v1.6.0 and PET-OMat-S v1.0.0 (with D3) and a third one relaxed 470 random, grown and altered starts, and any that split or came within 4.3 Å of its periodic image was dropped. PBEsol at 450 eV on a 2×2 k-mesh shifted off Γ began to relax 22 of their low structures, and went on with 6, of which 3 had the full settings. A potential also chose some of the relaxations' steps, but every structure here ends on DFT's own forces (at most 0.06 eV/Å, or 0.08 in the other relaxed methods).", "definitions": "A cluster is heaped if an atom sits on top of others, or stands over 1.2 Å above one and clearly further from the slab, so an upright one counts. Any other is called flat, and can be tilted, puckered or even three-dimensional. Either may be a saddle. One under which a bond of the slab has parted counts apart, as reacted. Reactions, alloying and defects weren't searched for. But for their difference, the energies are of the lower of flat and heaped, and a positive binding is a gain.", "known_errors": "This method missed our own marks against measurements. In r²SCAN+rVV10, dimers' binding on metals had a median error of 47% (0.09 eV; always guessing the measured median gives 34%), too strong in 6 of 14, with the right sign in 10 of 11 changes over 0.1 eV. Lone atoms' binding, nearly all on metals, had a median error of 26% (0.53 eV; always guessing the measured median gives 15%), too strong in 21 of 26, with the right sign in 48 of 62 changes over 0.1 eV. Whether the flat cluster of six is the lower gave the observed wetting in 50 of 59 pairs, and wrongly said 'wets' in 9 and 'does not wet' in 0, while guessing that metals alone are wetted gets 50. No nitride, silica or passivated face was among these. A search of twice the effort from another seed, on 25 random pairs of this sort, ended over 0.1 eV lower for 8 of 129 structures and as much higher for 1 (by at most 1.2 eV, or 11% of that one's binding against free atoms). It found 6 forms that the first hadn't, and missed 3. With a denser mesh (and a metal one layer thicker) or a wider sheet, the binding per atom of 12 clusters of four against free atoms moved by at most 0.09 eV (2%). Heaped less flat moved by at most 0.11 eV (10% of its mean size), but for one case whose new search missed the lowest heap, by 2.0 eV.", "doubts": ["Some of these results are doubtful; see the notes after them."], "energies_eV": {"heaped less flat, for the whole cluster (positive if flat is lower)": {"PBEsol": 1.41, "r²SCAN+rVV10": 1.5, "RPBE": 1.15}, "binding per atom, against lone adatoms": {"PBEsol": 0.23, "r²SCAN+rVV10": 0.19, "RPBE": 0.11}, "binding of the last atom, against a lone adatom": {"PBEsol": 0.34, "r²SCAN+rVV10": 0.34, "RPBE": 0.18}, "energy per atom over the bulk metal": {"PBEsol": -0.24, "r²SCAN+rVV10": -0.23, "RPBE": -0.37}, "binding per atom, against free atoms": {"PBEsol": 4.31, "r²SCAN+rVV10": 4.36, "RPBE": 3.41}, "binding against two clusters, of 3 and 2 atoms": {"PBEsol": 0.51, "r²SCAN+rVV10": 0.51, "RPBE": 0.29}}, "agreement_on_the_sign": {"heaped less flat, for the whole cluster (positive if flat is lower)": "all 3 methods agree", "binding per atom, against lone adatoms": "all 3 methods agree"}, "structures_in_PBEsol": {"surface_cell_ang": [[10.15, 0.0], [-5.07, 8.79]], "flat": {"shape": "planar", "raised_atoms": 0, "distances_between_neighbours_ang": [2.56, 2.56, 2.67, 2.67, 2.68, 2.73, 2.73], "each_atom's_nearest_in_the_slab_ang": ["Ta 2.51, Ta 2.61, Ta 2.73", "Ta 2.51, Ta 2.61, Ta 2.73", "Ta 2.57, Ta 2.58, Ta 2.75", "Ta 2.45, Ta 2.66, Ta 2.68", "Ta 2.45, Ta 2.66, Ta 2.68"], "heights_over_the_clean_slab's_highest_atom_but_H_ang": [1.97, 1.97, 2.0, 1.96, 1.96], "largest_move_of_a_slab_atom_but_H_ang": 0.05, "bader_charge_e": -1.85, "atoms'_Hirshfeld_moments_muB": [0.0, 0.0, 0.0, 0.0, 0.0], "moment_of_the_cell_muB": 0.0, "work_function_eV": 4.24, "binding_within_the_cluster_lifted_off_and_frozen_eV": 8.19, "binding_of_that_frozen_cluster_to_the_slab_eV": 13.38, "distance_to_its_periodic_image_ang": 5.5, "atoms_from_its_middle_ang": ["Cu -0.49 -1.84 0.00", "Cu 1.84 -0.50 0.00", "Cu -0.42 0.72 0.03", "Cu -2.83 -0.55 -0.01", "Cu 1.89 2.17 -0.01"], "nearest_slab_atoms_ang": ["Ta -1.36 -0.58 -1.98", "Ta 1.18 0.89 -1.98", "Ta 1.20 -2.09 -1.97", "Ta -3.90 0.91 -1.96", "Ta 1.16 3.83 -1.96", "Ta 3.73 2.36 -1.95", "Ta -3.91 -2.05 -1.95", "Ta -1.37 -3.54 -1.95", "Ta 3.76 -0.58 -1.95", "Ta -1.37 2.38 -1.95"]}, "heaped": {"shape": "three-dimensional", "raised_atoms": 1, "distances_between_neighbours_ang": [2.36, 2.36, 2.42, 2.62, 2.63, 2.63, 2.67, 2.68], "each_atom's_nearest_in_the_slab_ang": ["Ta 2.55, Ta 2.63, Ta 2.72", "Ta 2.55, Ta 2.63, Ta 2.72", "Ta 2.55, Ta 2.55, Ta 2.76", "Ta 2.50, Ta 2.71, Ta 2.71", "Ta 3.83"], "heights_over_the_clean_slab's_highest_atom_but_H_ang": [1.99, 1.99, 1.97, 2.03, 3.82], "largest_move_of_a_slab_atom_but_H_ang": 0.03, "bader_charge_e": -1.48, "atoms'_Hirshfeld_moments_muB": [0.0, 0.0, 0.0, 0.0, 0.0], "moment_of_the_cell_muB": 0.0, "work_function_eV": 4.28, "binding_within_the_cluster_lifted_off_and_frozen_eV": 8.58, "binding_of_that_frozen_cluster_to_the_slab_eV": 11.58, "distance_to_its_periodic_image_ang": 5.5, "atoms_from_its_middle_ang": ["Cu 0.15 1.31 -0.37", "Cu 0.15 -1.31 -0.37", "Cu 2.43 0.00 -0.39", "Cu -2.18 0.00 -0.33", "Cu -0.55 0.00 1.46"], "nearest_slab_atoms_ang": ["Ta -0.73 0.00 -2.37", "Ta 1.84 1.50 -2.37", "Ta 1.84 -1.50 -2.37", "Ta -3.25 1.48 -2.34", "Ta -3.25 -1.48 -2.34", "Ta -0.73 -2.95 -2.35", "Ta -0.73 2.95 -2.35", "Ta 4.38 0.00 -2.34"]}}, "lone_adatom": {"binding_against_the_free_atom_eV": {"PBEsol": 4.09, "r²SCAN+rVV10": 4.17, "RPBE": 3.3}, "in_PBEsol": {"each_atom's_nearest_in_the_slab_ang": ["Ta 2.58, Ta 2.58, Ta 2.58"], "heights_over_the_clean_slab's_highest_atom_but_H_ang": [1.92], "largest_move_of_a_slab_atom_but_H_ang": 0.03, "bader_charge_e": -0.38, "atoms'_Hirshfeld_moments_muB": [0.0], "moment_of_the_cell_muB": 0.0, "work_function_eV": 4.74}}, "free_atom's_unpaired_electrons": {"PBEsol": 1.0, "r²SCAN+rVV10": 1.0, "RPBE": 1.0}, "bulk_metal_cohesive_energy_eV": {"PBEsol": 4.08, "r²SCAN+rVV10": 4.14, "RPBE": 3.04}, "clean_slab_in_PBEsol": {"work_function_eV": 5.13}, "other_runs": "Those of the lone adatom, the clean slab and the other references are in this pair's record of two atoms, and each smaller cluster's in its own.", "notes_on_the_results": {"doubts": ["With 5 Cu a learned potential gave a lower structure that came too near its periodic image, such as an endless chain, so a larger cell may hold a lower and longer shape.", "The program questioned the state or energy of the flat cluster in r²SCAN+rVV10 (unconfirmed_state) and the clean slab in r²SCAN+rVV10 (lower_energy_magnetic_state, unconfirmed_state).", "The clean slab is magnetic in r²SCAN+rVV10, which may be an artefact, and the energies there include whatever of that magnetism the metal quenches."]}, "run_times": ["relaxations with a learned potential, and not DFT, 5 runs (89 atoms): 1 to 21 s each on one shared H100.", "search for a cluster's structures on the learned potential PET-MAD-S v1.6.0 (89 atoms): 309 s on 8 vCPUs (AMD EPYC).", "search for a cluster's structures on the learned potential PET-OMat-S v1.0.0 (89 atoms): 275 s on 8 vCPUs (AMD EPYC).", "PBEsol points of a first look at a cluster, in the DFT code, 7 runs (89 atoms): 63 to 136 s each on 8 vCPUs (AMD EPYC, Intel Xeon).", "PBEsol points of a first look at a cluster (first steps chosen on PET-MAD-S v1.6.0, corrected to them), in the DFT code, 7 runs (89 atoms): 69 to 104 s each on 8 vCPUs (AMD EPYC).", "PBEsol points of a first look at a cluster (first steps chosen on PET-OMat-S v1.0.0, corrected to them), in the DFT code, 8 runs (89 atoms): 63 to 134 s each on 8 vCPUs (AMD EPYC, Intel Xeon).", "PBEsol points that relax a cluster, in the DFT code, 2 runs (89 atoms): 48 to 49 s each on 8 vCPUs (AMD EPYC).", "PBEsol points that relax a cluster, with the search for lower states (first steps chosen on PET-OMat-S v1.0.0, corrected to them), in the DFT code, 3 runs (89 atoms): 472 to 552 s each on 16 vCPUs (AMD EPYC).", "r²SCAN+rVV10 points that relax a cluster, with the search for lower states (first steps chosen on PET-OMat-S v1.0.0, corrected to them), in the DFT code, 2 runs (89 atoms): 2,572 to 2,762 s each on 16 vCPUs (AMD EPYC).", "RPBE points that relax a cluster, with the search for lower states (first steps chosen on PET-OMat-S v1.0.0, corrected to them), in the DFT code, 2 runs (89 atoms): 765 to 1,015 s each on 16 vCPUs (AMD EPYC).", "PBEsol single points of a cluster lifted off its slab, with the search for lower states, in the DFT code, 2 runs (5 atoms): 15 to 30 s each on 8 vCPUs (AMD EPYC)."]}